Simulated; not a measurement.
{"series": "Adsorption of pyridine on H-ended Si", "what_changes": "the face", "about": "These values are gathered from the members' own records, and the series may have further members that aren't given here. A pair of members is compared in the methods that have both. The methods disagree on it if two put it in opposite orders, each by more than any stated margin, and it's otherwise too close to tell if one is within that margin. Signs are counted likewise. A percentage is null where the mean size is within the margin. Agreement between methods doesn't show that they're right.", "quantities": [{"quantity": "adsorption energy, in eV", "methods_and_checks": ["Plane-wave PAW DFT, with one adsorbate in a periodic slab's cell. A learned potential proposed the poses, r²SCAN+rVV10 relaxed the best, and the other functionals took its lowest structure, which they relaxed again on metals and left as it was elsewhere, so another form may be lower in them. Each value is for the lowest structure found in which the adsorbate stays whole, counted from the clean slab and the free adsorbate, and is negative for binding. A member that reacted in every start, or in effect in its lowest structure, is missing. Reactions weren't searched for and no barrier was calculated, so a member with no remark on a lower product may be only metastable too. Members can also differ in their cell, as each one's coverage shows, and unlike surfaces in their slab's thickness and in how fully they're ended."], "members": [{"member": "Si(100)-(2×1), with one H on each dimer atom", "note": "0.8 per nm²; no bond to the surface; its class is unchecked against measurements", "r²SCAN+rVV10": -0.3, "rev-vdW-DF2": -0.28, "RPBE-D3": -0.27, "HSE06-D3": -0.34, "ωB97M-V": -0.36}, {"member": "Si(110), with one H on each top Si atom", "note": "0.8 per nm²; no bond to the surface; its class is unchecked against measurements", "r²SCAN+rVV10": -0.36, "rev-vdW-DF2": -0.35, "RPBE-D3": -0.34, "HSE06-D3": -0.43, "ωB97M-V": -0.45}, {"member": "Si(111), with one H on each top Si atom", "note": "0.9 per nm²; no bond to the surface; its class is unchecked against measurements", "r²SCAN+rVV10": -0.3, "rev-vdW-DF2": -0.31, "RPBE-D3": -0.31, "HSE06-D3": -0.4, "ωB97M-V": -0.39}], "agreement": {"margin": 0.05, "all methods": {"on_each_member's_sign": {"agree": 3, "disagree": 0}, "on_each_pair's_order": {"agree": 1, "disagree": 0, "too_close_to_tell": 2}}, "rev-vdW-DF2 against r²SCAN+rVV10": {"on_each_member's_sign": {"agree": 3, "disagree": 0}, "on_each_pair's_order": {"agree": 1, "disagree": 0, "too_close_to_tell": 2}, "mean_difference": 0.00667, "mean_absolute_difference_as_percent_of_the_mean_size": 4.2, "mean_absolute_difference_in_changes_between_members_as_percent_of_their_mean_size": null}, "RPBE-D3 against r²SCAN+rVV10": {"on_each_member's_sign": {"agree": 3, "disagree": 0}, "on_each_pair's_order": {"agree": 1, "disagree": 0, "too_close_to_tell": 2}, "mean_difference": 0.0133, "mean_absolute_difference_as_percent_of_the_mean_size": 6.2, "mean_absolute_difference_in_changes_between_members_as_percent_of_their_mean_size": null}, "HSE06-D3 against r²SCAN+rVV10": {"on_each_member's_sign": {"agree": 3, "disagree": 0}, "on_each_pair's_order": {"agree": 1, "disagree": 0, "too_close_to_tell": 2}, "mean_difference": -0.07, "mean_absolute_difference_as_percent_of_the_mean_size": 21.9, "mean_absolute_difference_in_changes_between_members_as_percent_of_their_mean_size": null}, "ωB97M-V against r²SCAN+rVV10": {"on_each_member's_sign": {"agree": 3, "disagree": 0}, "on_each_pair's_order": {"agree": 2, "disagree": 0, "too_close_to_tell": 1}, "mean_difference": -0.08, "mean_absolute_difference_as_percent_of_the_mean_size": 25.0, "mean_absolute_difference_in_changes_between_members_as_percent_of_their_mean_size": null}}}]}